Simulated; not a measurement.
{"series": "Os in conducting borides, oxides and phosphides, on a non-metal's site", "what_changes": "the host", "about": "These values are gathered from the members' own records, and the series may have further members that aren't given here. A pair of members is compared in the methods that have both. The methods disagree on it if two put it in opposite orders, each by more than any stated margin, and it's otherwise too close to tell if one is within that margin. Signs are counted likewise. A percentage is null where the mean size is within the margin. Agreement between methods doesn't show that they're right.", "quantities": [{"quantity": "the solution energy from the guest's element, with the replaced atom going to its own pure element, in eV", "methods_and_checks": [{"for": ["TiB₂ (B site)", "ZrB₂ (B site)", "NbB₂ (B site)", "MoP (P site)", "HfB₂ (B site)", "TaB₂ (B site)", "IrO₂ (O site)"], "about": "Calculated in the DFT code at 0 K, at r²SCAN's structures, which began from a learned potential's search. The other methods are single points. These solution energies haven't been checked against measurements."}, {"for": ["RuO₂ (O site)"], "about": "The other methods are single points. These solution energies haven't been checked against measurements."}], "members": [{"member": "TiB₂ (B site)", "note": "Its own record lists a doubt.", "r²SCAN": 8.2, "PBEsol": 8.46, "RPBE": 7.88, "optB86b-vdW": 8.17}, {"member": "ZrB₂ (B site)", "note": "Its own record lists a doubt.", "r²SCAN": 6.38, "PBEsol": 6.68, "RPBE": 6.26, "optB86b-vdW": 6.47}, {"member": "NbB₂ (B site)", "note": "Its own record lists a doubt.", "r²SCAN": 3.49, "PBEsol": 3.91, "RPBE": 3.51, "optB86b-vdW": 3.66}, {"member": "MoP (P site)", "r²SCAN": 5.04, "PBEsol": 5.28, "RPBE": 4.67, "optB86b-vdW": 4.96}, {"member": "RuO₂ (O site)"}, {"member": "HfB₂ (B site)", "note": "Its own record lists a doubt.", "r²SCAN": 6.91, "PBEsol": 7.15, "RPBE": 6.58, "optB86b-vdW": 6.9}, {"member": "TaB₂ (B site)", "note": "Its own record lists a doubt.", "r²SCAN": 3.05, "PBEsol": 3.45, "RPBE": 2.93, "optB86b-vdW": 3.18}, {"member": "IrO₂ (O site)", "r²SCAN": 7.31, "PBEsol": 7.48, "RPBE": 6.48, "optB86b-vdW": 7.27}]}]}